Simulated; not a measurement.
{"formula": "Y3Ni4Sn4", "space_group": "Immm", "property": "plasma frequency and Fermi velocity", "method": {"name": "r²SCAN", "program": "The DFT code and BoltzTraP2 26.3.1", "known_error": "In our tests on 28 metals, its plasma frequencies missed the measured ones by 13% in the median and were mostly too high, most of all in the magnets Fe and FeSn, at 1.7 and 2.6 times the measured."}, "notes": ["BoltzTraP2 interpolated the bands from 2932 irreducible k-points. The sums over the Fermi surface are at 300 K, without spin–orbit coupling. The plasma frequency is Drude's, unscreened. All electrons are taken to have one mean free path λ, which isn't calculated. Correlations that make electrons heavier are left out."], "values": {"plasma_frequency_eV": 3.78, "rms_fermi_velocity_1e5_m_per_s": 4.15, "resistivity_times_mean_free_path_1e-16_ohm_m2": 14.8, "lowest_plasma_frequency_eV": 2.73, "highest_plasma_frequency_eV": 4.69, "resistivity_times_mean_free_path_along_best_axis_1e-16_ohm_m2": 9.16, "resistivity_times_mean_free_path_along_worst_axis_1e-16_ohm_m2": 31.6}, "structure": {"cell": {"a": 4.066, "b": 4.427, "c": 25.169}, "sites": [["Y", "2a", 0, 0, 0], ["Y", "4j", 0.5, 0, 0.3458], ["Ni", "4i", 0, 0, 0.2538], ["Ni", "4j", 0.5, 0, 0.0974], ["Sn", "4i", 0, 0, 0.4438], ["Sn", "4j", 0.5, 0, 0.1961]], "relaxed_in": "r²SCAN", "starting_structure": "a guess, made by putting other elements into a known structure and scaling its cell"}, "ground_state": {"method": "r²SCAN", "program": "dft", "energy_above_hull_meV_per_atom": 93, "magnetic_order": "none"}, "notes_on_the_results": {"notes": ["The plasma frequency is 4.69 eV along a, 3.66 along b and 2.73 along c, with a root mean square of 3.78. On their own k-mesh, these sums have 0.65 states per eV and atom at the Fermi level.", "The resistivity times λ is 9.16 × 10⁻¹⁶ Ω m² along a, 16.0 along b and 31.6 along c, with a harmonic mean of 14.8."]}, "run_times": {"this_property": ["r²SCAN single point with band energies, 11 runs (11 atoms, 200 k-points): from 11 s (bands at 82 k-points) to 40 s (bands at 977 k-points) on 16 vCPUs, summing to 4.7 min.", "BoltzTraP2, band interpolation and Boltzmann transport, 5 runs (11 atoms, 9 bands): from 3 s (82 irreducible k-points) to 57 s (2,932 irreducible k-points) on 4 vCPUs (AMD EPYC), summing to 76 s.", "Together these used 80 vCPU-minutes."]}}